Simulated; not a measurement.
{"material": "A monolayer of NbOI₂, of NbOI₂'s type, at +4% strain along x (with y held), with 180° walls", "series": ["180° walls in a monolayer of NbOI₂: the strain along x (with y held) changes"], "method": "Plane-wave PAW DFT in VASP, with static nuclei and no spin or spin–orbit coupling, for a free-standing layer. The layer's type of structure is assumed, and it may never have been made in that form. Stripes of the two polarities, with two uncharged walls along the first lattice vector, are relaxed in r²SCAN+rVV10, PBEsol and LDA, each on its own uniform layer's lattice, at 500 eV and 7×1 k-points in the wider cell. The starts aren't shaken, so a wall may be at a minimum or at the top of its barrier to motion, and no reconstruction was searched for. The FFT grids are set by hand, so that compared runs share them, and VASP warns wherever one is under its accurate size.", "definitions": "The layer has metal–oxygen chains along x, which halogens bridge along y, in a rectangular cell of 8 atoms. Its polar shift is the metals' along x, from midway between their oxygens. The pairing is the difference between the long and short metal–metal distances along y. A wall's energy is half the stripes' over the uniform layer's in the same cell, per length, and is negative if stripes are preferred. It's a lone wall's only where the stripes reach nearly the whole uniform shift. Its width is twice the uniform shift over the steepest gradient between rows, and so can't be much under their spacing.", "known_errors": ["These walls weren't checked against measurements. Their energy follows the depth of the polar well, which differs widely between the methods."], "walls that start within a pair of chains, in a period of 2 cells": {"energy_of_a_wall_meV_per_A": {"r²SCAN+rVV10": 2.44, "PBEsol": 1.78, "LDA": 1.28}, "share_of_the_uniform_shift_that_the_stripes_reach": {"r²SCAN+rVV10": 0.99, "PBEsol": 0.99, "LDA": 0.99}, "r²SCAN+rVV10": {"distance_between_walls_A": 7.5, "polar_shift_of_each_row_A": [-0.24, 0.24, 0.24, -0.24], "polar_shift_with_no_walls_A": 0.242}}, "walls that start within a pair of chains, in a period of 4 cells": {"energy_of_a_wall_meV_per_A": {"r²SCAN+rVV10": 2.42, "PBEsol": 1.78, "LDA": 1.3}, "width_A": {"r²SCAN+rVV10": 3.1, "PBEsol": 3.1, "LDA": 3.1}, "share_of_the_uniform_shift_that_the_stripes_reach": {"r²SCAN+rVV10": 1.0, "PBEsol": 1.0, "LDA": 1.0}, "r²SCAN+rVV10": {"distance_between_walls_A": 15.0, "polar_shift_of_each_row_A": [-0.24, 0.24, 0.242, 0.242, 0.24, -0.24, -0.242, -0.242], "polar_shift_with_no_walls_A": 0.242}}, "walls that start between two pairs of chains, in a period of 2 cells": {"energy_of_a_wall_meV_per_A": {"r²SCAN+rVV10": 0.85, "PBEsol": 0.6, "LDA": 0.41}, "share_of_the_uniform_shift_that_the_stripes_reach": {"r²SCAN+rVV10": 1.0, "PBEsol": 0.99, "LDA": 0.99}, "r²SCAN+rVV10": {"distance_between_walls_A": 7.5, "polar_shift_of_each_row_A": [-0.241, -0.241, 0.241, 0.241], "polar_shift_with_no_walls_A": 0.242}}, "walls that start between two pairs of chains, in a period of 4 cells": {"energy_of_a_wall_meV_per_A": {"r²SCAN+rVV10": 0.83, "PBEsol": 0.61, "LDA": 0.42}, "width_A": {"r²SCAN+rVV10": 4.4, "PBEsol": 4.4, "LDA": 4.3}, "share_of_the_uniform_shift_that_the_stripes_reach": {"r²SCAN+rVV10": 1.0, "PBEsol": 1.0, "LDA": 1.0}, "r²SCAN+rVV10": {"distance_between_walls_A": 15.0, "polar_shift_of_each_row_A": [-0.242, -0.241, 0.241, 0.242, 0.242, 0.241, -0.241, -0.242], "polar_shift_with_no_walls_A": 0.242}}, "lower_wall_in_the_wider_stripes": {"r²SCAN+rVV10": "between two pairs of chains", "PBEsol": "between two pairs of chains", "LDA": "between two pairs of chains"}, "methods_agree_on_its_energy's_sign": "yes", "r²SCAN+rVV10_structure_of_the_wider_stripes_with_walls_between_two_pairs_of_chains": {"cell_A": [[4.0496, 0.0, 0.0], [0.0, 30.0447, 0.0], [0.0, 0.0, 19.0]], "fractional_positions": {"Nb": "0.9447 0.9480 0.5000; 0.9456 0.0520 0.5000; 0.0798 0.1980 0.5000; 0.0808 0.3020 0.5000; 0.0808 0.4480 0.5000; 0.0798 0.5520 0.5000; 0.9456 0.6980 0.5000; 0.9447 0.8020 0.5000", "O": "0.5045 0.9472 0.5000; 0.5052 0.0528 0.5000; 0.5203 0.1972 0.5000; 0.5210 0.3028 0.5000; 0.5210 0.4472 0.5000; 0.5203 0.5528 0.5000; 0.5052 0.6972 0.5000; 0.5045 0.8028 0.5000", "I": "0.0055 0.0000 0.6203; 0.0055 0.0000 0.3797; 0.0127 0.1250 0.5983; 0.0127 0.1250 0.4017; 0.0200 0.2500 0.6203; 0.0200 0.2500 0.3797; 0.0105 0.3750 0.5982; 0.0105 0.3750 0.4018; 0.0200 0.5000 0.6203; 0.0200 0.5000 0.3797; 0.0127 0.6250 0.5983; 0.0127 0.6250 0.4017; 0.0055 0.7500 0.6203; 0.0055 0.7500 0.3797; 0.0150 0.8750 0.5982; 0.0150 0.8750 0.4018"}}, "run_times": ["r²SCAN+rVV10 relaxation in VASP, 5 runs (8 to 32 atoms): 1,076 to 1,819 s each on 32 vCPUs (AMD EPYC, Intel Xeon).", "r²SCAN+rVV10 relaxation in VASP, 8 runs (8 to 16 atoms): 365 to 1,875 s each on 16 vCPUs (AMD EPYC, Intel Xeon).", "PBEsol relaxation in VASP, 4 runs (8 atoms): 375 to 1,890 s each on 8 vCPUs (AMD EPYC, Intel Xeon).", "PBEsol relaxation in VASP, 4 runs (8 to 16 atoms): 347 to 970 s each on 16 vCPUs (AMD EPYC).", "PBEsol relaxation in VASP, 3 runs (32 atoms): 537 to 1,098 s each on 32 vCPUs (AMD EPYC).", "LDA relaxation in VASP, 4 runs (8 atoms): 396 to 2,030 s each on 8 vCPUs (AMD EPYC, Intel Xeon).", "LDA relaxation in VASP, 4 runs (8 to 16 atoms): 296 to 900 s each on 16 vCPUs (AMD EPYC).", "LDA relaxation in VASP, 3 runs (32 atoms): 474 to 1,035 s each on 32 vCPUs (AMD EPYC, Intel Xeon)."]}